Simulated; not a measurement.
{"material": "Pnma YF₃(010) on Pa-3 SrN₂O₆(110)", "family": "junctions of semiconductors and insulators", "design": {"substrate": "SrN2O6", "film": "YF3", "fit": 1}, "method": "One abrupt interface between two stoichiometric slabs in vacuum, at 0 K, with the film strained to the substrate. Indices are on the axes of each space group's standard setting. Each crystal was relaxed beforehand in r²SCAN+rVV10 in VASP. The learned potential PET-MAD ranked its faces and endings, and with D3 chose the arrangement, and but for magnetic metals and some other magnets set the film's thinning and inner displacements and each slab's far face, which DFT holds as they are. r²SCAN+rVV10 in our DFT code (PAW, 480 eV, dipole correction) relaxed up to 6 Å on each side of the interface, and the same atoms of each slab alone, for up to three pairs of endings. The values are those of the pair with the highest work of separation less the cost of its two cuts, which is the potential's less what the bare slabs gain in DFT. Band edges are those of the unstrained bulk crystals in HSE06, plus any spin–orbit shift from r²SCAN in VASP, lined up by the atoms' potentials in each slab's middle, and followed to the interface along any field there.", "check_against_measurements": {"summary": "The valence offsets were compared with published measurements on 103 pairs, whatever face was measured, and the conduction offsets on 40, many of them derived from measured gaps. They were 0.91 and 0.93 eV off (root mean square). Half of the valence offsets were within 0.38 eV, but 19 missed by over 1 eV, and the worst by 3.9 eV. Sorted afterwards, those with a face that is said to be made neutral by a partly filled plane, or with a warning of a field, did no better than predicting no change, and those with a gap of over 6 eV were about 1.2 eV off. The work and the dipole are unchecked. About a fifth of the library was added after this comparison: most of its magnets, ordered alloys and semimetals, every crystal of over 24 atoms, and those with Pr, Nd or a noble gas.", "properties": {"valence offset": {"bar": "missed, with a mean error in a change of 0.92 eV, against a bar of 0.35 and 1.76 for predicting no change", "least_change_taken_as_resolved": "0.95 eV"}, "conduction offset": {"bar": "missed, with a mean error in a change of 0.70 eV, against a bar of 0.35 and 1.42 for predicting no change", "least_change_taken_as_resolved": "0.95 eV"}}}, "warnings": ["Only those faces of SrN₂O₆ that have small cells were tried, so it may have one of lower energy.", "Nothing tests how far the two crystals would react in time, or whether this interface could be grown. Other faces, endings or oxygen contents can give very different values."], "caution": "Some of these results are doubtful; see the notes after them.", "substrate": {"formula": "SrN2O6", "space_group": "Pa-3", "lattice_lengths_A": [7.684, 7.684, 7.684], "face": "(110)", "cells_in_the_ending": 1, "outer_planes_before_relaxing": "O₃, NO at 0.4 Å, Sr₂N₂O₂ at 1.4 Å, O₂ at 1.6 Å", "on_the_relaxed_bare_face": "each element's outermost atom lies at a depth of 0.0 Å for O, 0.5 Å for N and 2.0 Å for Sr", "hse06_gap_eV": 5.78, "r2scan_rvv10_gap_without_spin_orbit_coupling_eV": 4.31, "spin_orbit_coupling_included": true, "bare_ionisation_energy_eV": 9.15, "bare_electron_affinity_eV": 3.36}, "film": {"formula": "YF3", "space_group": "Pnma", "lattice_lengths_A": [6.37, 6.835, 4.34], "face": "(010)", "cells_in_the_ending": 1, "outer_planes_before_relaxing": "F₂, Y₂F₂ at 1.3 Å, F₂ at 2.6 Å", "on_the_relaxed_bare_face": "each element's outermost atom lies at a depth of 0.0 Å for F and 1.3 Å for Y", "note": "The lattice lengths are the unstrained crystal's, and the bare levels the strained film's.", "hse06_gap_eV": 10.31, "r2scan_rvv10_gap_without_spin_orbit_coupling_eV": 8.72, "spin_orbit_coupling_included": true, "bare_ionisation_energy_eV": 10.83, "bare_electron_affinity_eV": 0.52}, "fit": "3 cells of YF₃(010) on 1 of SrN₂O₆(110), with [101] along [001], in 83.5 Å² and 270 atoms; the film is strained by +2.2% and −1.5% in the plane and +0.2% along its normal", "values": {"valence_offset_eV": -1.56, "conduction_offset_eV": 2.97, "work_of_separation_J_per_m2": 0.48, "shortest_distance_across_A": 2.4, "interface_dipole_eV": 0.12, "alignment": "straddling (type I), with the lower conduction edge in SrN₂O₆ and the higher valence edge in SrN₂O₆"}, "standard_errors": {}, "definitions": {"valence_offset_eV": "The film's valence edge less the substrate's.", "conduction_offset_eV": "The film's conduction edge less the substrate's.", "work_of_separation_J_per_m2": "The energy to part the interface into two relaxed slabs, with the film still strained.", "shortest_distance_across_A": "The shortest distance between an atom of the substrate and one of the film.", "interface_dipole_eV": "How far joining raises the film's levels against the substrate's, from where a common vacuum level puts them."}, "search": ["the learned potential PET-MAD, with D3's dispersion, relaxed 32 placings, and has a work of separation of 0.47 J/m² for this one", "SrN₂O₆ ends, before relaxing and in one cell of its face, in O₃, NO at 0.4 Å, Sr₂N₂O₂ at 1.4 Å, O₂ at 1.6 Å", "YF₃ ends, before relaxing and in one cell of its face, in F₂, Y₂F₂ at 1.3 Å, F₂ at 2.6 Å"], "other_endings": [], "bonding": "shortest distance across 2.40 Å (Y–O, the film's atom first); contacts within 1.17 times their covalent radii and 0.7 Å of both atoms' shortest: Y–O 4.8 per nm² at 2.40–2.60 Å, F–Sr 3.6 per nm² at 2.45–2.60 Å", "structure": {"cell_A": [[7.684, 0.0, 0.0], [0.0, 10.867, 0.0], [0.0, 0.0, 53.76]], "symbols": "O O O O N O O Sr Sr N N O O N O O O O O O O O N O O Sr Sr N N O O N O O O O O O O O N O O Sr Sr N N O O N O O O O O O O O N O O Sr Sr N N O O N O O O O O O O O N O O Sr Sr N N O O N O O O O O O O O N O O Sr Sr N N O O N O O O O O O O O N O O Sr Sr N N O O N O O O O F F Y Y F F F F F F Y Y F F F F F F Y Y F F F F F F Y Y F F F F F F Y Y F F F F F F Y Y F F F F F F Y Y F F F F F F Y Y F F F F F F Y Y F F F F F F Y Y F F F F F F Y Y F F F F F F Y Y F F F F F F Y Y F F F F F F Y Y F F F F F F Y Y F F F F F F Y Y F F F F F F Y Y F F F F F F Y Y F F F F", "substrate_atoms": 126, "positions_from_the_learned_potential_A": [[0.9, 1.48, 6.79], [1.01, 3.65, 6.77], [5.48, 4.46, 7.65], [2.03, 6.68, 7.62], [0.66, 2.59, 7.28], [7.68, 2.62, 8.38], [3.64, 7.66, 8.69], [0.04, 5.32, 8.69], [0.0, 0.12, 8.8], [2.54, 7.09, 8.67], [5.05, 3.92, 8.67], [4.09, 3.13, 8.66], [7.23, 8.35, 8.38], [6.41, 8.26, 9.32], [5.63, 4.15, 9.79], [1.93, 6.91, 9.78], [2.09, 9.84, 9.85], [2.19, 1.14, 9.93], [6.14, 7.16, 9.84], [5.85, 9.31, 9.76], [5.92, 1.32, 10.29], [1.72, 4.02, 10.32], [2.64, 0.02, 10.27], [3.62, 10.81, 11.02], [0.17, 5.12, 11.37], [3.85, 2.79, 11.3], [3.81, 8.13, 11.29], [6.42, 1.02, 11.39], [1.19, 4.41, 11.4], [7.46, 0.32, 11.43], [4.02, 5.53, 11.63], [5.04, 5.48, 12.36], [5.9, 1.42, 12.44], [1.7, 4.07, 12.49], [1.76, 7.1, 12.72], [1.64, 9.26, 12.69], [5.48, 4.38, 12.75], [5.61, 6.54, 12.69], [5.52, 9.51, 12.98], [2.1, 1.3, 13.03], [1.2, 8.15, 13.07], [0.17, 8.1, 13.79], [3.67, 2.42, 14.04], [0.0, 0.0, 14.09], [0.0, 5.43, 14.09], [2.65, 1.69, 14.09], [5.04, 9.18, 14.09], [4.01, 8.45, 14.14], [7.52, 2.76, 14.39], [6.49, 2.72, 15.12], [5.59, 9.56, 15.16], [2.17, 1.35, 15.21], [2.1, 4.37, 15.4], [2.17, 6.55, 15.45], [6.01, 1.6, 15.46], [5.94, 3.78, 15.51], [6.01, 6.8, 15.7], [1.74, 9.45, 15.74], [2.65, 5.43, 15.78], [3.67, 5.39, 16.51], [0.17, 10.57, 16.76], [3.84, 8.15, 16.81], [3.84, 2.72, 16.81], [6.49, 6.46, 16.81], [1.2, 9.84, 16.81], [7.52, 5.73, 16.86], [4.01, 0.05, 17.11], [5.04, 0.0, 17.84], [5.94, 6.85, 17.88], [1.68, 9.5, 17.92], [1.74, 1.65, 18.11], [1.68, 3.83, 18.16], [5.52, 9.75, 18.17], [5.59, 1.07, 18.22], [5.52, 4.08, 18.41], [2.1, 6.74, 18.46], [1.2, 2.72, 18.5], [0.17, 2.67, 19.23], [3.67, 7.85, 19.48], [0.0, 5.43, 19.53], [0.0, 0.0, 19.53], [2.65, 7.12, 19.53], [5.04, 3.74, 19.53], [4.01, 3.02, 19.57], [7.52, 8.2, 19.83], [6.49, 8.15, 20.55], [5.59, 4.13, 20.59], [2.16, 6.81, 20.63], [2.13, 9.86, 20.83], [2.18, 1.15, 20.91], [6.01, 7.05, 20.89], [5.94, 9.21, 20.94], [6.03, 1.34, 21.12], [1.69, 4.04, 21.28], [2.66, 0.05, 21.23], [3.67, 10.86, 21.98], [0.2, 5.19, 22.35], [3.84, 2.72, 22.3], [3.82, 8.23, 22.22], [6.51, 0.98, 22.21], [1.23, 4.47, 22.36], [7.54, 0.27, 22.24], [3.99, 5.6, 22.42], [4.92, 5.55, 23.24], [5.96, 1.32, 23.28], [1.78, 4.18, 23.44], [1.82, 6.91, 23.95], [1.49, 8.99, 23.48], [5.35, 4.45, 23.64], [5.44, 6.61, 23.68], [5.66, 9.47, 24.17], [2.15, 1.25, 24.02], [1.27, 7.99, 24.2], [0.44, 8.08, 25.15], [3.97, 2.0, 24.91], [0.13, 10.74, 24.85], [7.44, 5.53, 25.0], [2.94, 1.33, 25.01], [4.92, 9.01, 25.08], [3.75, 8.71, 24.81], [7.43, 2.98, 24.73], [6.87, 2.79, 25.82], [5.4, 8.85, 26.22], [2.64, 0.71, 26.06], [7.17, 1.75, 26.45], [6.06, 3.63, 26.27], [5.56, 4.14, 46.98], [7.58, 1.57, 46.99], [3.73, 3.89, 45.72], [7.2, 3.37, 45.72], [7.6, 5.59, 45.78], [1.77, 2.78, 45.78], [7.51, 1.56, 44.4], [5.54, 4.21, 44.4], [5.96, 6.66, 43.57], [0.22, 3.97, 43.57], [2.07, 4.36, 42.27], [6.21, 4.78, 42.27], [5.8, 2.54, 42.26], [4.05, 5.49, 42.26], [0.22, 3.94, 40.98], [5.99, 6.67, 40.99], [5.56, 4.25, 40.12], [7.48, 1.52, 40.12], [3.72, 3.81, 38.84], [7.26, 3.4, 38.84], [7.67, 5.65, 38.84], [1.73, 2.69, 38.84], [7.48, 1.52, 37.56], [5.56, 4.25, 37.56], [5.99, 6.67, 36.7], [0.22, 3.94, 36.7], [2.07, 4.37, 35.42], [6.21, 4.78, 35.42], [5.8, 2.53, 35.42], [4.05, 5.5, 35.42], [0.22, 3.94, 34.14], [5.99, 6.67, 34.14], [5.56, 4.25, 33.28], [7.48, 1.52, 33.27], [3.72, 3.8, 32.0], [7.26, 3.41, 31.99], [7.67, 5.65, 31.96], [1.72, 2.7, 32.0], [7.47, 1.52, 30.72], [5.58, 4.26, 30.7], [5.96, 6.63, 29.77], [0.28, 3.93, 29.79], [2.17, 4.43, 28.62], [6.29, 4.75, 28.54], [5.82, 2.57, 28.69], [4.12, 5.51, 28.43], [0.6, 4.39, 27.09], [6.11, 6.4, 27.07], [2.99, 0.52, 46.98], [5.02, 8.81, 46.99], [1.17, 0.27, 45.72], [4.64, 10.61, 45.72], [5.04, 1.97, 45.78], [6.89, 10.02, 45.78], [4.95, 8.81, 44.4], [2.98, 0.59, 44.4], [3.4, 3.04, 43.57], [5.34, 0.34, 43.57], [7.19, 0.74, 42.27], [3.65, 1.16, 42.27], [3.24, 9.78, 42.26], [1.49, 1.87, 42.26], [5.34, 0.32, 40.98], [3.42, 3.04, 40.99], [3.0, 0.62, 40.12], [4.92, 8.77, 40.12], [1.16, 0.19, 38.84], [4.7, 10.65, 38.84], [5.11, 2.03, 38.84], [6.85, 9.94, 38.84], [4.92, 8.76, 37.56], [3.0, 0.62, 37.56], [3.42, 3.04, 36.7], [5.34, 0.32, 36.7], [7.19, 0.75, 35.42], [3.65, 1.16, 35.42], [3.24, 9.78, 35.42], [1.49, 1.87, 35.42], [5.34, 0.32, 34.14], [3.42, 3.04, 34.14], [3.0, 0.62, 33.28], [4.92, 8.77, 33.27], [1.14, 0.2, 31.99], [4.67, 10.64, 31.97], [5.11, 2.03, 32.0], [6.84, 9.94, 31.98], [4.93, 8.75, 30.67], [2.96, 0.6, 30.68], [3.38, 3.01, 29.88], [5.27, 0.32, 29.87], [7.08, 0.69, 28.61], [3.56, 1.17, 28.45], [3.19, 9.76, 28.44], [1.38, 1.78, 28.49], [5.26, 0.35, 27.36], [3.32, 3.12, 27.35], [0.43, 7.76, 46.98], [2.46, 5.19, 46.99], [6.29, 7.52, 45.72], [2.08, 6.99, 45.72], [2.48, 9.21, 45.78], [4.33, 6.4, 45.78], [2.39, 5.19, 44.4], [0.41, 7.83, 44.4], [0.84, 10.28, 43.57], [2.78, 7.59, 43.57], [4.63, 7.99, 42.27], [1.08, 8.4, 42.27], [0.68, 6.16, 42.26], [6.61, 9.12, 42.26], [2.78, 7.57, 40.98], [0.86, 10.29, 40.99], [0.44, 7.87, 40.12], [2.36, 5.14, 40.12], [6.28, 7.44, 38.84], [2.14, 7.03, 38.84], [2.55, 9.28, 38.84], [4.29, 6.32, 38.84], [2.36, 5.14, 37.56], [0.44, 7.87, 37.56], [0.86, 10.29, 36.7], [2.78, 7.57, 36.7], [4.63, 7.99, 35.42], [1.08, 8.41, 35.42], [0.68, 6.16, 35.42], [6.61, 9.12, 35.42], [2.78, 7.57, 34.14], [0.86, 10.29, 34.14], [0.44, 7.87, 33.28], [2.36, 5.14, 33.27], [6.27, 7.45, 31.95], [2.17, 7.05, 32.0], [2.55, 9.28, 32.0], [4.31, 6.32, 32.01], [2.41, 5.17, 30.73], [0.48, 7.88, 30.72], [0.84, 10.28, 29.84], [2.85, 7.57, 29.84], [4.64, 7.92, 28.38], [1.16, 8.44, 28.58], [0.71, 6.26, 28.63], [6.61, 8.96, 28.58], [2.71, 7.52, 27.28], [0.59, 10.18, 27.21]], "relaxed_positions_A": [[0.9, 1.48, 6.79], [1.01, 3.65, 6.77], [5.48, 4.46, 7.65], [2.03, 6.68, 7.62], [0.66, 2.59, 7.28], [7.68, 2.62, 8.38], [3.64, 7.66, 8.69], [0.04, 5.32, 8.69], [0.0, 0.12, 8.8], [2.54, 7.09, 8.67], [5.05, 3.92, 8.67], [4.09, 3.13, 8.66], [7.23, 8.35, 8.38], [6.41, 8.26, 9.32], [5.63, 4.15, 9.79], [1.93, 6.91, 9.78], [2.09, 9.84, 9.85], [2.19, 1.14, 9.93], [6.14, 7.16, 9.84], [5.85, 9.31, 9.76], [5.92, 1.32, 10.29], [1.72, 4.02, 10.32], [2.64, 0.02, 10.27], [3.62, 10.81, 11.02], [0.17, 5.12, 11.37], [3.85, 2.79, 11.3], [3.81, 8.13, 11.29], [6.42, 1.02, 11.39], [1.19, 4.41, 11.4], [7.46, 0.32, 11.43], [4.02, 5.53, 11.63], [5.04, 5.48, 12.36], [5.9, 1.42, 12.44], [1.7, 4.07, 12.49], [1.76, 7.1, 12.72], [1.64, 9.26, 12.69], [5.48, 4.38, 12.75], [5.61, 6.54, 12.69], [5.52, 9.51, 12.98], [2.1, 1.3, 13.03], [1.2, 8.15, 13.07], [0.17, 8.1, 13.79], [3.67, 2.42, 14.04], [0.0, 0.0, 14.09], [0.0, 5.43, 14.09], [2.65, 1.69, 14.09], [5.04, 9.18, 14.09], [4.01, 8.45, 14.14], [7.52, 2.76, 14.39], [6.49, 2.72, 15.12], [5.59, 9.56, 15.16], [2.17, 1.35, 15.21], [2.1, 4.37, 15.4], [2.17, 6.55, 15.45], [6.01, 1.6, 15.46], [5.94, 3.78, 15.51], [6.01, 6.8, 15.7], [1.74, 9.45, 15.74], [2.65, 5.43, 15.78], [3.67, 5.39, 16.51], [0.17, 10.57, 16.76], [3.84, 8.15, 16.81], [3.84, 2.72, 16.81], [6.49, 6.46, 16.81], [1.2, 9.84, 16.81], [7.52, 5.73, 16.86], [4.01, 0.05, 17.11], [5.04, 0.0, 17.84], [5.94, 6.85, 17.88], [1.68, 9.5, 17.92], [1.74, 1.65, 18.11], [1.68, 3.83, 18.16], [5.52, 9.75, 18.17], [5.59, 1.07, 18.22], [5.52, 4.08, 18.41], [2.1, 6.74, 18.46], [1.2, 2.72, 18.5], [0.17, 2.67, 19.23], [3.67, 7.85, 19.48], [0.0, 5.43, 19.53], [0.0, 0.0, 19.53], [2.65, 7.12, 19.53], [5.04, 3.74, 19.53], [4.01, 3.02, 19.57], [7.52, 8.2, 19.83], [6.49, 8.15, 20.55], [5.59, 4.13, 20.59], [2.16, 6.81, 20.63], [2.13, 9.85, 20.79], [2.17, 1.15, 20.89], [6.02, 7.05, 20.9], [5.94, 9.21, 20.93], [6.02, 1.35, 21.11], [1.7, 4.03, 21.26], [2.65, 0.04, 21.2], [3.66, 10.86, 21.94], [0.19, 5.2, 22.3], [3.82, 2.7, 22.29], [3.82, 8.23, 22.21], [6.49, 0.96, 22.2], [1.22, 4.47, 22.34], [7.53, 0.26, 22.22], [3.97, 5.58, 22.39], [4.9, 5.53, 23.21], [5.92, 1.26, 23.27], [1.76, 4.18, 23.42], [1.84, 6.92, 23.86], [1.51, 9.01, 23.42], [5.35, 4.44, 23.6], [5.41, 6.6, 23.66], [5.64, 9.41, 24.06], [2.15, 1.23, 23.97], [1.28, 7.99, 24.12], [0.45, 8.07, 25.07], [3.95, 2.0, 24.88], [0.11, 10.71, 24.81], [7.44, 5.53, 24.95], [2.93, 1.32, 24.97], [4.94, 8.98, 25.02], [3.75, 8.7, 24.82], [7.41, 2.95, 24.65], [6.88, 2.78, 25.76], [5.46, 8.86, 26.15], [2.62, 0.7, 26.02], [7.2, 1.75, 26.4], [6.07, 3.62, 26.21], [5.56, 4.13, 46.89], [7.59, 1.56, 46.89], [3.74, 3.89, 45.63], [7.21, 3.36, 45.63], [7.61, 5.59, 45.69], [1.78, 2.77, 45.69], [7.52, 1.56, 44.3], [5.54, 4.21, 44.3], [5.97, 6.66, 43.48], [0.23, 3.96, 43.48], [2.08, 4.36, 42.18], [6.22, 4.78, 42.18], [5.81, 2.53, 42.17], [4.06, 5.49, 42.17], [0.23, 3.94, 40.89], [5.99, 6.66, 40.89], [5.57, 4.24, 40.03], [7.49, 1.52, 40.03], [3.72, 3.81, 38.75], [7.27, 3.4, 38.75], [7.68, 5.65, 38.75], [1.74, 2.69, 38.75], [7.49, 1.52, 37.47], [5.57, 4.24, 37.47], [5.99, 6.66, 36.61], [0.23, 3.94, 36.61], [2.08, 4.37, 35.33], [6.22, 4.78, 35.33], [5.81, 2.53, 35.33], [4.06, 5.49, 35.33], [0.23, 3.94, 34.04], [5.99, 6.66, 34.05], [5.57, 4.24, 33.18], [7.49, 1.52, 33.18], [3.73, 3.81, 31.92], [7.27, 3.4, 31.91], [7.67, 5.64, 31.87], [1.73, 2.7, 31.91], [7.48, 1.52, 30.64], [5.59, 4.25, 30.62], [5.98, 6.63, 29.69], [0.28, 3.93, 29.72], [2.17, 4.41, 28.55], [6.3, 4.74, 28.48], [5.82, 2.56, 28.63], [4.12, 5.49, 28.38], [0.6, 4.38, 27.02], [6.09, 6.38, 27.0], [3.0, 0.51, 46.89], [5.03, 8.81, 46.89], [1.18, 0.27, 45.63], [4.65, 10.61, 45.63], [5.05, 1.97, 45.69], [6.9, 10.02, 45.69], [4.96, 8.8, 44.3], [2.98, 0.58, 44.3], [3.41, 3.03, 43.48], [5.35, 0.34, 43.48], [7.2, 0.74, 42.18], [3.65, 1.15, 42.18], [3.25, 9.78, 42.17], [1.5, 1.87, 42.17], [5.35, 0.32, 40.89], [3.43, 3.04, 40.89], [3.01, 0.62, 40.03], [4.93, 8.76, 40.03], [1.16, 0.19, 38.75], [4.71, 10.64, 38.75], [5.12, 2.03, 38.75], [6.86, 9.93, 38.75], [4.93, 8.76, 37.47], [3.01, 0.62, 37.47], [3.43, 3.04, 36.61], [5.35, 0.32, 36.61], [7.2, 0.74, 35.33], [3.65, 1.16, 35.33], [3.25, 9.77, 35.33], [1.5, 1.87, 35.33], [5.35, 0.32, 34.04], [3.43, 3.04, 34.05], [3.01, 0.62, 33.18], [4.93, 8.76, 33.18], [1.16, 0.2, 31.91], [4.68, 10.63, 31.89], [5.11, 2.02, 31.91], [6.85, 9.94, 31.89], [4.94, 8.75, 30.58], [2.97, 0.59, 30.59], [3.39, 3.0, 29.81], [5.29, 0.31, 29.79], [7.09, 0.68, 28.54], [3.59, 1.18, 28.39], [3.2, 9.76, 28.37], [1.4, 1.78, 28.43], [5.27, 0.35, 27.28], [3.33, 3.11, 27.29], [0.44, 7.76, 46.89], [2.47, 5.19, 46.89], [6.3, 7.51, 45.63], [2.09, 6.99, 45.63], [2.49, 9.21, 45.69], [4.34, 6.39, 45.69], [2.39, 5.18, 44.3], [0.42, 7.83, 44.3], [0.85, 10.28, 43.48], [2.79, 7.58, 43.48], [4.64, 7.98, 42.18], [1.09, 8.4, 42.18], [0.69, 6.15, 42.17], [6.62, 9.11, 42.17], [2.79, 7.56, 40.89], [0.87, 10.28, 40.89], [0.45, 7.86, 40.03], [2.37, 5.14, 40.03], [6.29, 7.43, 38.75], [2.15, 7.02, 38.75], [2.56, 9.27, 38.75], [4.3, 6.31, 38.75], [2.37, 5.14, 37.47], [0.45, 7.86, 37.47], [0.87, 10.28, 36.61], [2.79, 7.56, 36.61], [4.64, 7.99, 35.33], [1.09, 8.4, 35.33], [0.69, 6.15, 35.33], [6.62, 9.11, 35.33], [2.79, 7.56, 34.04], [0.87, 10.28, 34.05], [0.45, 7.86, 33.18], [2.37, 5.14, 33.18], [6.28, 7.45, 31.87], [2.17, 7.04, 31.92], [2.56, 9.28, 31.91], [4.32, 6.32, 31.91], [2.41, 5.17, 30.64], [0.48, 7.87, 30.64], [0.84, 10.27, 29.77], [2.86, 7.57, 29.77], [4.65, 7.91, 28.33], [1.18, 8.44, 28.52], [0.72, 6.25, 28.55], [6.62, 8.95, 28.51], [2.73, 7.51, 27.22], [0.6, 10.17, 27.15]], "largest_force_eV_per_A": 0.119}, "notes_on_the_results": {"warnings": ["The joined cell has rearranged, moving an atom of O in SrN₂O₆ by 1.2 Å, and another search could end elsewhere."]}, "run_times": ["structure search with the learned potential PET-MAD and D3 (270 atoms): 907 s on 16 vCPUs (Intel Xeon).", "r²SCAN+rVV10 potentials and edges of a bulk crystal in our DFT code, 2 runs (16 to 36 atoms): 5 to 6 s each on 16 vCPUs (AMD EPYC).", "HSE06 band edges of a bulk crystal in our DFT code (36 atoms): 16 s on 60 vCPUs (AMD EPYC).", "HSE06 band edges of a bulk crystal in our DFT code (16 atoms): 9 s on 16 vCPUs (Intel Xeon).", "r²SCAN+rVV10 relaxation of a slab in our DFT code, 3 runs (126 to 270 atoms): 188 to 1,929 s each on 16 vCPUs (AMD EPYC).", "r²SCAN+rVV10 single point of a slab in our DFT code, 3 runs (126 to 270 atoms): 71 to 278 s each on 16 vCPUs (AMD EPYC, Intel Xeon)."]}